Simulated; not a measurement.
{"formula": "Mg2Cu6P5", "space_group": "I4/mmm", "property": "orbital make-up of the electronic states", "method": {"name": "r²SCAN, with Löwdin's projections of the states", "program": "our DFT code", "known_error": "In our tests on 61 crystals, our DFT code and VASP agreed within 0.05 eV on a centre and 1 point on a share nine times in ten, but another choice of orbitals often changes a share by 10 to 60% of itself, and typically moves a centre by 0.1 eV, or by 0.3 for an early metal's d and 0.7 for a metal's p."}, "notes": ["Our DFT code projects the states on free atoms' orbitals, made orthogonal by Löwdin's method, and our own script averages over energy, so counts and shares are approximate.", "A shell's centre is the mean energy of the middle 80% of its filled states, over all its element's atoms, and its marks are the means around their 10% and 90% points. Its count includes its share of the bonds, so a formally empty shell has one too.", "Energies are from the Fermi level, and states are counted down to −12 eV, or −17 for P 3p. A shell may have gaps between its marks, so its centre is a mean and needn't be a level. Weight in a distant band can pull a mark far out, and the centre too.", "Densities of states are of both spins, and are converged to about 5%, except beside narrow peaks and in dips. Those at the Fermi level are averaged over about 0.1 eV, so beside a steep edge they take in its tail.", "The rest of the states lies in shells that aren't named, such as most elements' outer s, or in no orbital, as between the atoms. Most metals' empty p shells aren't projected on, so their neighbours' counts and shares take in part of that weight."], "structure": {"cell": {"a": 3.886, "c": 24.637}, "sites": [["Mg", "4e", 0, 0, 0.1477], ["Cu", "4d", 0, 0.5, 0.25], ["Cu", "8g", 0, 0.5, 0.0573], ["P", "2a", 0, 0, 0], ["P", "4e", 0, 0, 0.3024], ["P", "4e", 0, 0, 0.3919]], "relaxed_in": "r²SCAN", "starting_structure": "a guess, made by putting other elements into another crystal's structure, and relaxing or resizing it with learned potentials"}, "values": {"filled_shells": {"Cu 3d": {"electrons_per_atom": 9.7, "centre_eV": -3.92, "lower_mark_eV": -5.5, "upper_mark_eV": -2.4}, "P 3p": {"electrons_per_atom": 4.3, "centre_eV": -5.02, "lower_mark_eV": -8.2, "upper_mark_eV": -1.2}}, "states_at_the_fermi_level_per_eV_per_atom": 0.23, "mean_states_per_eV_per_atom_in_ranges_from_the_fermi_level": {"−1.5 to 0 eV": 0.29, "−0.3 to 0 eV": 0.23, "0 to 0.3 eV": 0.22, "0 to 1.5 eV": 0.26}, "shares_at_the_fermi_level_percent": {"P 3p": 48, "Cu 3d": 23, "the rest": 30}, "states_at_the_fermi_level_per_eV_per_atom_of_its_element": {"Cu 3d": 0.11, "P 3p": 0.29}}, "ground_state": {"method": "r²SCAN", "program": "our DFT code", "energy_above_hull_meV_per_atom": 106, "magnetic_order": "none"}, "notes_on_the_results": {"notes": ["Within 1.5 eV of the Fermi level the density of states, per eV and atom and averaged over about 0.1 eV, is highest (0.41) at the upper end of that range. Within 1.5 eV of the Fermi level it is lowest (0.18) at +0.55 eV."]}, "run_times": {"this_property": ["Our DFT code, r²SCAN single point with density of states (13 atoms, 9×9×9 k-mesh, 17×17×17 k-mesh for the density of states): 21 s on 16 vCPUs (AMD EPYC)."]}}